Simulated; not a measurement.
{"formula": "Ba4Ir3TaO12", "space_group": "R-3m", "property": "phonon spectrum", "method": {"name": "harmonic phonons by finite displacements in r²SCAN", "program": "The DFT code for the forces and phonopy 4.13 for the interpolation, with our own scripts for the force constants and sums", "known_error": "In our tests of r²SCAN on insulators without moments, the highest optical frequency at Γ, without any longitudinal shift, was typically 1.3% from the measured one (91 crystals) and the entropy at 298 K 1.2% (62), with nine in ten within about 6 and 4%, but one soft polar mode was 30% too low."}, "notes": ["The force constants are from frozen waves at 4 distinct wavevectors, on a superlattice that is at least 11 Å across.", "The LO–TO splitting is from Born charges and ε∞ found by perturbation theory with r²SCAN.", "The sums over the modes are given whether or not the crystal survives to each temperature, and leave out anharmonicity and thermal expansion.", "An instability between the calculated wavevectors could be missed, as could a weak one to a uniform strain.", "The Debye temperature is that of a Debye spectrum with the same mean frequency, and can lie far from the usual one, which rests on the sound waves.", "The dispersion's lines are in the reciprocal axes of the conventional cell, and run from Γ up to the wave that doubles the primitive cell. A point with * is interpolated, which is least sure for the lowest branches, and can make a real mode imaginary. At ζ = 0 the longitudinal modes have their shift for that direction.", "Wavevectors q are in the reciprocal axes of the conventional cell.", "The values leave out spin–orbit coupling."], "caution": "The crystal's structure or ground state is in some doubt; see the notes after the results.", "structure": {"cell": {"a": 5.784, "c": 28.613}, "sites": [["Ba", "6c", 0, 0, 0.2145], ["Ba", "6c", 0, 0, 0.3706], ["Ir", "3a", 0, 0, 0], ["Ir", "6c", 0, 0, 0.0877], ["Ta", "3b", 0, 0, 0.5], ["O", "18h", 0.1598, 0.8402, 0.9563], ["O", "18h", 0.1632, 0.8368, 0.5394]], "relaxed_in": "r²SCAN", "starting_structure": "a guess, made by putting other elements into another crystal's structure, and relaxing or resizing it with learned potentials"}, "values": {"has_imaginary_modes": false, "highest_frequency_cm-1": 825, "optical_frequencies_at_gamma_cm-1": [77, 78, 78, 81, 81, 91, 99, 105, 105, 105, 115, 115, 121, 122, 122, 126, 126, 164, 164, 175, 207, 208, 208, 219, 249, 255, 255, 259, 286, 286, 299, 299, 340, 344, 345, 345, 375, 375, 380, 436, 436, 459, 459, 476, 511, 558, 558, 601, 601, 604, 637, 637, 650, 650, 680, 680, 825], "frequencies_at_zone_boundary_cm-1": {"q = (0, 0, 3/2)": [35, 35, 52, 52, 79, 83, 90, 90, 90, 104, 104, 104, 110, 112, 112, 115, 115, 126, 126, 128, 171, 172, 185, 185, 205, 205, 233, 244, 244, 251, 274, 274, 306, 327, 327, 328, 334, 334, 370, 376, 376, 380, 438, 438, 454, 454, 509, 519, 571, 571, 581, 581, 613, 645, 651, 651, 674, 674, 736, 825], "q = (0, 1/2, 1)": [66, 71, 78, 79, 80, 85, 88, 90, 94, 95, 100, 112, 114, 119, 123, 137, 141, 147, 151, 153, 166, 169, 178, 190, 219, 223, 227, 244, 247, 279, 279, 291, 293, 309, 315, 335, 353, 357, 366, 366, 367, 399, 437, 443, 458, 469, 471, 488, 560, 561, 600, 601, 606, 636, 642, 648, 650, 680, 729, 818], "q = (1/2, 0, 1/2)": [68, 71, 75, 76, 81, 84, 93, 94, 94, 95, 100, 102, 119, 124, 126, 127, 130, 133, 158, 166, 175, 175, 185, 200, 203, 207, 230, 241, 241, 265, 284, 305, 308, 318, 327, 335, 336, 344, 373, 376, 381, 394, 439, 454, 456, 460, 475, 485, 568, 572, 582, 590, 601, 636, 650, 658, 674, 684, 715, 818]}, "dispersion_cm-1": {"(ζ, 0, 0)": {"ζ = 0": [0, 0, 0, 77, 78, 78, 81, 82, 91, 99, 105, 105, 105, 115, 121, 122, 122, 126, 126, 145, 164, 164, 175, 207, 208, 211, 219, 249, 255, 259, 264, 286, 286, 299, 311, 340, 344, 345, 371, 375, 375, 380, 436, 436, 459, 459, 476, 511, 558, 601, 601, 604, 612, 637, 650, 650, 680, 680, 710, 825], "ζ = 3/4*": [50, 53, 67, 70, 81, 89, 93, 93, 94, 96, 100, 109, 110, 113, 120, 122, 129, 130, 136, 148, 164, 173, 185, 201, 204, 217, 222, 235, 246, 272, 275, 284, 293, 321, 335, 337, 340, 347, 359, 373, 376, 388, 438, 443, 455, 462, 489, 498, 570, 572, 581, 594, 619, 628, 651, 651, 673, 675, 726, 822], "ζ = 3/2": [66, 71, 78, 79, 80, 85, 88, 90, 94, 95, 100, 112, 114, 119, 123, 137, 141, 147, 151, 153, 166, 169, 178, 190, 219, 223, 227, 244, 247, 279, 279, 291, 293, 309, 315, 335, 353, 357, 366, 366, 367, 399, 437, 443, 458, 469, 471, 488, 560, 561, 600, 601, 606, 636, 642, 648, 650, 680, 729, 818]}, "(ζ, ζ, 0)": {"ζ = 0": [0, 0, 0, 77, 78, 78, 81, 82, 91, 99, 105, 105, 105, 115, 121, 122, 122, 126, 126, 145, 164, 164, 175, 207, 208, 211, 219, 249, 255, 259, 264, 286, 286, 299, 311, 340, 344, 345, 371, 375, 375, 380, 436, 436, 459, 459, 476, 511, 558, 601, 601, 604, 612, 637, 650, 650, 680, 680, 710, 825], "ζ = 1/3*": [68, 72, 73, 80, 83, 86, 90, 91, 94, 97, 101, 112, 115, 121, 131, 132, 142, 151, 158, 164, 168, 170, 174, 185, 212, 215, 236, 242, 262, 262, 289, 292, 302, 317, 319, 340, 345, 354, 365, 367, 385, 390, 441, 448, 460, 465, 468, 481, 561, 576, 591, 596, 605, 616, 634, 660, 668, 683, 725, 818], "ζ = 1/2": [66, 71, 78, 79, 80, 85, 88, 90, 94, 95, 100, 112, 114, 119, 123, 137, 141, 147, 151, 153, 166, 169, 178, 190, 219, 223, 227, 244, 247, 279, 279, 291, 293, 309, 315, 335, 353, 357, 366, 366, 367, 399, 437, 443, 458, 469, 471, 488, 560, 561, 600, 601, 606, 636, 642, 648, 650, 680, 729, 818]}, "(0, 0, ζ)": {"ζ = 0": [0, 0, 0, 78, 78, 81, 81, 87, 91, 105, 105, 105, 107, 115, 115, 121, 122, 122, 126, 126, 164, 164, 175, 207, 208, 208, 249, 253, 255, 255, 259, 286, 286, 299, 299, 340, 345, 345, 368, 375, 375, 380, 436, 436, 459, 459, 511, 517, 558, 558, 601, 601, 611, 637, 637, 650, 680, 680, 735, 825], "ζ = 3/4*": [18, 18, 47, 66, 66, 88, 88, 88, 89, 103, 103, 105, 109, 114, 114, 119, 119, 124, 124, 136, 152, 175, 175, 206, 206, 214, 222, 250, 250, 252, 278, 278, 288, 313, 313, 336, 341, 341, 369, 375, 375, 380, 437, 437, 456, 456, 510, 518, 563, 563, 592, 592, 612, 644, 644, 648, 678, 678, 735, 825], "ζ = 3/2": [35, 35, 52, 52, 79, 83, 90, 90, 90, 104, 104, 104, 110, 112, 112, 115, 115, 126, 126, 128, 171, 172, 185, 185, 205, 205, 233, 244, 244, 251, 274, 274, 306, 327, 327, 328, 334, 334, 370, 376, 376, 380, 438, 438, 454, 454, 509, 519, 571, 571, 581, 581, 613, 645, 651, 651, 674, 674, 736, 825]}}, "density_of_states": {"bin_width_cm-1": 50, "percent_of_modes": [1, 16, 14, 8, 7, 7, 9, 7, 3, 7, 0, 6, 5, 5, 2, 0, 2]}, "mean_frequency_cm-1": 313, "mean_frequency_by_element_cm-1": {"Ba": 99, "Ir": 195, "Ta": 183, "O": 424}, "debye_temperature_of_the_mean_frequency_K": 600, "widest_gap_cm-1": 82, "branch_groups": [{"branches": 42, "range_cm-1": [0, 399], "kinetic_energy_percent": {"O": 45, "Ba": 29, "Ir": 19}}, {"branches": 6, "range_cm-1": [436, 519], "kinetic_energy_percent": {"O": 91}}, {"branches": 10, "range_cm-1": [558, 685], "kinetic_energy_percent": {"O": 96}}, {"branches": 1, "range_cm-1": [710, 736], "kinetic_energy_percent": {"O": 98}}, {"branches": 1, "range_cm-1": [818, 825], "kinetic_energy_percent": {"O": 99}}], "zero_point_energy_meV_per_atom": 58.1, "vibrational_free_energy_meV_per_atom": {"50 K": 58, "100 K": 55, "200 K": 43, "298 K": 22, "600 K": -79, "1000 K": -269}, "vibrational_entropy_J_per_K_mol_atoms": {"50 K": 2.3, "100 K": 7.3, "200 K": 16.6, "298 K": 23.9, "600 K": 39.3, "1000 K": 51.5}, "isochoric_heat_capacity_J_per_K_mol_atoms": {"50 K": 4.7, "100 K": 10.1, "200 K": 16.6, "298 K": 20.0, "600 K": 23.4, "1000 K": 24.4}, "isochoric_specific_heat_at_298_K_J_per_g_K": 0.267, "mean_on_site_force_constant_N_per_m": {"Ba": 89, "Ir": 623, "Ta": 456, "O": 201}, "rms_displacement_along_one_axis_at_298_K_Å": {"Ba": 0.084, "Ir": 0.055, "Ta": 0.055, "O": 0.086}, "rms_displacement_along_one_axis_at_0_K_Å": {"Ba": 0.037, "Ir": 0.025, "Ta": 0.026, "O": 0.057}, "rms_displacement_by_axis_at_298_K_Å": {"Ba": {"c": 0.091, "perpendicular to c": 0.081}, "Ir": {"c": 0.052, "perpendicular to c": 0.056}, "Ta": {"c": 0.054, "perpendicular to c": 0.055}, "O": {"c": 0.085, "perpendicular to c": 0.086}}}, "ground_state": {"method": "r²SCAN", "program": "dft", "energy_above_hull_meV_per_atom": 0, "magnetic_order": "none"}, "notes_on_the_results": {"notes": ["The optical frequencies at Γ are without the shift of the longitudinal modes, which takes none above the highest.", "The zone's boundary is listed only where a wave doubles the cell. The softest mode there has 33% of its kinetic energy on Ir, 28% on Ba, 23% on Ta and 16% on O, and moves the atoms mostly perpendicular to c.", "The remaining notes are on the crystal's structure and ground state.", "In r²SCAN, a gap as narrow as this crystal's is often half the real one, or less."]}, "run_times": {"this_property": ["r²SCAN single point, 66 runs: from 13 s (20 atoms, 256 k-points) to 98 s (40 atoms, 128 k-points) on 16 vCPUs (AMD EPYC), summing to 71 min.", "r²SCAN DFPT permittivity and Born charges with their ground state (20 atoms, 196 k-points, further k-points of its own for the field's response): 17 s on 16 vCPUs (AMD EPYC).", "phonopy, phonon spectrum and thermal properties from given force constants (20 atoms): 6 s on 4 vCPUs (AMD EPYC).", "phonopy, phonon density of states from given force constants (20 atoms): 3 s on 4 vCPUs (AMD EPYC).", "phonopy, phonon dispersion from given force constants (20 atoms): 2 s on 4 vCPUs (AMD EPYC).", "Together these used 19 vCPU-hours."]}}